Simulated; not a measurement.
{"title": "Diffusion of Ni through MoP, as an interstitial", "series": ["Guests in MoP, between the sites", "Ni in conducting borides, oxides and phosphides, between the sites"], "method": "Plane-wave PAW DFT in our DFT code, in a neutral periodic cell of the ideal crystal, of fixed size, at 0 K, with no zero-point energy or spin–orbit coupling. The learned potential PET-OMat-S 1.0 proposed starting structures, and gives none of the values. r²SCAN relaxed them with quicker settings: a 2×2×2 k-mesh, a smearing of 0.2 eV, coarser grids, larger cores for a host's late metals, and plane waves that fade out around 390 eV. r²SCAN's energies are single points at those structures, on a 5×5×5 mesh (interpolated from a coarser one) with that cutoff at 510 eV and a search for lower electronic and magnetic states, and are extrapolated from a smearing of 0.1 eV to none. PBEsol, RPBE and optB86b-vdW gave single points on the coarse mesh, with spin only where r²SCAN has moments and with those structures stretched to each one's own lattice, and take r²SCAN's correction for the mesh. HSE06 did likewise at r²SCAN's lattice, for r²SCAN's lowest form and highest saddle alone, though a hybrid on so coarse a mesh is unreliable in a conductor.", "search": "The potential found 7 forms and tried 22 paths between them. r²SCAN then made 12 relaxations, screened the saddles that could matter by single points, and made 11 climbing-image elastic bands, from bent starts. No saddle's vibrations were calculated. The search lets the guest push out a host atom that stays near, but adds no other defect to the ideal crystal. This is diffusion through the perfect lattice, while in a real film grain boundaries are often much faster.", "definitions": "The migration barrier is the highest saddle of the lowest path found on which the guest can travel without end, over the defect's lowest form. The highest saddle over the guest's own element is the solution energy plus the barrier. The guest comes from face-centred cubic Ni, whose atoms' moments, in μB, are 0.7 in r²SCAN, 0.6 in PBEsol, 0.7 in RPBE and 0.6 in optB86b-vdW. A relaxation volume is by how much the defect would swell the crystal at a fixed shape (which the bulk modulus also assumes), and directions are on the conventional cell's three axes.", "known_errors": "Interstitials' barriers in compounds haven't been checked against measurements. In tests, a final mesh 1.6 times as dense moved 9 barriers by 0.01 eV on average (0.4% of their size, and 0.03 eV at most), and 21 vacancies' formation energies by 0.03 eV on average (1.4% of their size, and 0.13 eV at most). Cells of twice the size moved 14 barriers by 0.09 eV on average (3.0% of their size, and 0.39 eV at most), and 12 vacancies' formation energies by 0.07 eV on average (2.3% of their size, and 0.29 eV at most). VASP in our DFT code's place moved 7 barriers by 0.01 eV on average (0.3% of their size, and 0.02 eV at most), and 4 vacancies' formation energies by 0.01 eV on average (0.3% of their size, and 0.02 eV at most). The search can miss a lower path or form. Of 53 routes that a test searched again, twice as hard and with other potentials, 4 ended with a saddle or a resting form over 0.1 eV lower, and 2 with one that much higher, by up to 23% of the barrier. ", "host": {"name": "MoP", "structure": "WC type", "space_group": "P-6m2 (187)", "r²SCAN lattice constants, Å": [3.236, 3.236, 3.181], "r²SCAN bulk modulus, GPa": 233, "supercell": "128 sites, at least 12.73 Å from their images", "formation energy, eV per atom": {"r²SCAN": -0.71, "PBEsol": -0.76, "RPBE": -0.63, "optB86b-vdW": -0.69}, "r²SCAN mean Bader charges, e": {"Mo": 0.81, "P": -0.81}, "r²SCAN chemical potentials, in eV from the pure elements'": {"Mo-rich": {"Mo": 0.0, "P": -1.41}, "P-rich": {"Mo": -1.41, "P": 0.0}}}, "values": {"migration barrier, eV": {"r²SCAN": 2.09, "PBEsol": 2.03, "RPBE": 1.91, "optB86b-vdW": 1.94, "HSE06": 2.19}, "solution energy, eV": {"r²SCAN": 2.1, "PBEsol": 2.05, "RPBE": 2.12, "optB86b-vdW": 2.09}, "highest saddle over the guest's own element, eV": {"r²SCAN": 4.19, "PBEsol": 4.08, "RPBE": 4.03, "optB86b-vdW": 4.03}, "directions": "That barrier is for travel along [0 0 1] or any equivalent.", "migration barrier in all three dimensions (an upper bound), eV": {"r²SCAN": 3.44, "PBEsol": 3.3, "RPBE": 3.15, "optB86b-vdW": 3.29}, "agreement": "r²SCAN, PBEsol, RPBE and optB86b-vdW put the migration barrier from 1.91 to 2.09 eV, a spread of 9% of r²SCAN's value."}, "rates": {"about": "Each is log₁₀ of a rate in s⁻¹, as ν exp(−E/kT) with that functional's energy. ν is 4.1 THz, the frequency in a sine-shaped well of the limiting hop's r²SCAN height, length and mass. That leaves out the entropy and the number of equivalent hops, which can add two or more decades, and an error of 0.1 eV is 0.75 decades at 400 °C.", "one interstitial's passages over the highest saddle": {"100 °C": {"r²SCAN": -15.6, "PBEsol": -14.8, "RPBE": -13.2, "optB86b-vdW": -13.7}, "400 °C": {"r²SCAN": -3.0, "PBEsol": -2.6, "RPBE": -1.7, "optB86b-vdW": -1.9}, "800 °C": {"r²SCAN": 2.8, "PBEsol": 3.1, "RPBE": 3.6, "optB86b-vdW": 3.5}}}, "the lowest form, in r²SCAN": {"form": "The guest lies off the sites, 1.87 Å from the nearest.", "guest's nearest atoms' distances, Å": {"P": [2.04, 2.04, 2.04], "Mo": [2.54, 2.54, 2.54, 2.54, 2.54, 2.54]}, "guest's Bader charge, e": -0.48, "guest's Bader volume, Å³": 10.0, "guest's moment, μB": 0.0, "relaxation volume, Å³": 11.7, "atoms around the guest (x y z from it, Å)": "P 1.76 1.02 0.00; P 0.00 -2.04 0.00; P -1.76 1.02 0.00; Mo 1.70 -0.98 1.62; Mo -1.70 -0.98 1.62; Mo 0.00 1.96 1.62; Mo 1.70 -0.98 -1.62; Mo -1.70 -0.98 -1.62; Mo 0.00 1.96 -1.62"}, "the highest saddle, in r²SCAN": {"on a hop in which": "the guest moves 3.18 Å", "guest's nearest atoms' distances, Å": {"Mo": [2.2, 2.2, 2.2], "P": [2.42, 2.42, 2.42, 2.42, 2.42, 2.42]}, "guest's Bader charge, e": -0.09, "guest's Bader volume, Å³": 9.0, "guest's moment, μB": 0.0, "relaxation volume, Å³": 13.7, "atoms around the guest (x y z from it, Å)": "Mo -1.91 -1.11 0.00; Mo 0.00 2.20 0.00; Mo 1.91 -1.10 0.00; P -1.62 0.93 -1.54; P -1.62 0.93 1.54; P 1.62 0.93 -1.55; P 1.62 0.93 1.55; P 0.00 -1.87 -1.55; P 0.00 -1.87 1.55"}, "path": {"about": "Energies here are r²SCAN's with the quicker settings, over form A, which is the lowest with the final ones. These hops can be repeated without end, and each round advances the guest by 3.18 Å along [0 0 1] on average.", "forms": {"A": {"energy, eV": 0.0, "form": "The guest lies off the sites, 1.87 Å from the nearest."}}, "hops": [{"from": "A", "to": "A", "in which": "the guest moves 3.18 Å", "top, eV": 2.04}]}, "run_times": ["r²SCAN relaxation of the perfect supercell, in our DFT code (128 atoms): 72 s on 16 vCPUs (AMD EPYC).", "r²SCAN single points at the full cutoff, on the fine mesh with a search for lower electronic states, and on the coarse mesh, in our DFT code, 4 runs (128 to 129 atoms): 495 to 752 s each on 32 vCPUs (AMD EPYC).", "single points in PBEsol, RPBE, optB86b-vdW, in our DFT code, 2 runs (128 to 129 atoms): 241 to 963 s each on 8 vCPUs (AMD EPYC, AMD EPYC 9755).", "relaxations of a reference crystal or molecule in each functional, in our DFT code, 8 runs (1 to 8 atoms): 6 to 78 s each on 8 vCPUs (AMD EPYC).", "a search for forms and paths with the learned potential PET-OMat-S 1.0, which only proposes structures (129 atoms): 362 s on 8 vCPUs (Intel Xeon).", "a stretch of the search for the lowest path, which is many r²SCAN relaxations and elastic bands, in our DFT code, 6 runs (129 atoms): 405 to 4,107 s each on 16 vCPUs (AMD EPYC, Intel Xeon).", "single points in HSE06, in our DFT code (129 atoms): 64 s on one H100."]}